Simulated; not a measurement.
{"material": "P-4m2 AlGaAs₂(112) [zincblende (110)] on Fm-3m NaI(110)", "family": "junctions of semiconductors and insulators", "design": {"substrate": "NaI", "film": "AlGaAs2", "fit": 1}, "method": "One abrupt interface between two stoichiometric slabs in vacuum, at 0 K, with the film strained to the substrate. Indices are on the axes of each space group's standard setting. Each crystal was relaxed beforehand in r²SCAN+rVV10 in VASP. The learned potential PET-MAD ranked its faces and endings, and with D3 chose the arrangement, and but for magnetic metals and some other magnets set the film's thinning and inner displacements and each slab's far face, which DFT holds as they are. r²SCAN+rVV10 in our DFT code (PAW, 480 eV, dipole correction) relaxed up to 6 Å on each side of the interface, and the same atoms of each slab alone, for up to three pairs of endings. The values are those of the pair with the highest work of separation less the cost of its two cuts, which is the potential's less what the bare slabs gain in DFT. Band edges are those of the unstrained bulk crystals in HSE06, plus any spin–orbit shift from r²SCAN in VASP, lined up by the atoms' potentials in each slab's middle, and followed to the interface along any field there.", "check_against_measurements": {"summary": "The valence offsets were compared with published measurements on 103 pairs, whatever face was measured, and the conduction offsets on 40, many of them derived from measured gaps. They were 0.91 and 0.93 eV off (root mean square). Half of the valence offsets were within 0.38 eV, but 19 missed by over 1 eV, and the worst by 3.9 eV. Sorted afterwards, those with a face that is said to be made neutral by a partly filled plane, or with a warning of a field, did no better than predicting no change, and those with a gap of over 6 eV were about 1.2 eV off. The work and the dipole are unchecked. About a fifth of the library was added after this comparison: most of its magnets, ordered alloys and semimetals, every crystal of over 24 atoms, and those with Pr, Nd or a noble gas.", "properties": {"valence offset": {"bar": "missed, with a mean error in a change of 0.92 eV, against a bar of 0.35 and 1.76 for predicting no change", "least_change_taken_as_resolved": "0.95 eV"}, "conduction offset": {"bar": "missed, with a mean error in a change of 0.70 eV, against a bar of 0.35 and 1.42 for predicting no change", "least_change_taken_as_resolved": "0.95 eV"}}}, "known_limit": "Our DFT code often warns that a k-mesh, which is shifted off Γ, lacks the crystal's symmetry. For 107 bulk crystals with that warning, the HSE06 gaps were within 0.1 eV of VASP's. Its effect on the slabs is untested.", "warnings": ["AlGaAs₂ is a small ordered cell, which stands for a crystal whose mixed atoms are usually disordered. Its gap and band edges may differ from a random one's by a few tenths of an eV.", "Nothing tests how far the two crystals would react in time, or whether this interface could be grown. Other faces, endings or oxygen contents can give very different values."], "substrate": {"formula": "NaI", "space_group": "Fm-3m", "lattice_lengths_A": [6.381, 6.381, 6.381], "face": "(110)", "cells_in_the_ending": 1, "outer_planes_before_relaxing": "NaI, NaI at 2.3 Å", "on_the_relaxed_bare_face": "each element's outermost atom lies at a depth of 0.0 Å for I and 0.3 Å for Na", "hse06_gap_eV": 4.47, "r2scan_rvv10_gap_without_spin_orbit_coupling_eV": 4.49, "spin_orbit_coupling_included": true, "bare_ionisation_energy_eV": 6.18, "bare_electron_affinity_eV": 1.71}, "film": {"formula": "AlGaAs2", "space_group": "P-4m2", "lattice_lengths_A": [3.996, 3.996, 5.672], "face": "(112)", "cells_in_the_ending": 1, "outer_planes_before_relaxing": "AlGaAs₂, AlGaAs₂ at 2.0 Å", "on_the_relaxed_bare_face": "each element's outermost atom lies at a depth of 0.0 Å for As, 0.7 Å for Al and 0.7 Å for Ga", "note": "The lattice lengths are the unstrained crystal's, and the bare levels the strained film's.", "hse06_gap_eV": 1.75, "r2scan_rvv10_gap_without_spin_orbit_coupling_eV": 1.46, "spin_orbit_coupling_included": true, "bare_ionisation_energy_eV": 5.38, "bare_electron_affinity_eV": 3.63}, "fit": "2 cells of AlGaAs₂(112) on 3 of NaI(110), with [11-1] along [1-1-2], in 86.4 Å² and 136 atoms; the film is strained by −2.2% and −2.4% in the plane and +1.5% along its normal", "values": {"valence_offset_eV": 1.82, "conduction_offset_eV": -0.9, "work_of_separation_J_per_m2": 0.27, "shortest_distance_across_A": 2.8, "interface_dipole_eV": 1.02, "alignment": "straddling (type I), with the lower conduction edge in AlGaAs₂ and the higher valence edge in AlGaAs₂"}, "standard_errors": {}, "definitions": {"valence_offset_eV": "The film's valence edge less the substrate's.", "conduction_offset_eV": "The film's conduction edge less the substrate's.", "work_of_separation_J_per_m2": "The energy to part the interface into two relaxed slabs, with the film still strained.", "shortest_distance_across_A": "The shortest distance between an atom of the substrate and one of the film.", "interface_dipole_eV": "How far joining raises the film's levels against the substrate's, from where a common vacuum level puts them."}, "search": ["the learned potential PET-MAD, with D3's dispersion, relaxed 32 placings, and has a work of separation of 0.30 J/m² for this one", "NaI ends, before relaxing and in one cell of its face, in NaI, NaI at 2.3 Å", "AlGaAs₂ ends, before relaxing and in one cell of its face, in AlGaAs₂, AlGaAs₂ at 2.0 Å", "AlGaAs₂'s indices are on its ordered cell's axes, and its (112) is the (110) face of its parent zincblende"], "other_endings": [], "bonding": "shortest distance across 2.80 Å (Al–I, the film's atom first); contacts within 1.17 times their covalent radii and 0.7 Å of both atoms' shortest: Al–I 2.3 per nm² at 2.80–2.85 Å, As–Na 4.6 per nm² at 3.00–3.07 Å", "structure": {"cell_A": [[4.512, 6.381, 0.0], [-9.024, 6.381, 0.0], [0.0, 0.0, 53.76]], "symbols": "Na I Na I Na I Na I Na I Na I Na I Na I Na I Na I Na I Na I Na I Na I Na I Na I Na I Na I Na I Na I Na I Na I Na I Na I As Ga Al As As Ga Al As As Ga Al As As Ga Al As As Ga Al As As Ga Al As As Ga Al As As Ga Al As As Ga Al As As Ga Al As As Ga Al As As Ga Al As As Ga Al As As Ga Al As As Ga Al As As Ga Al As As Ga Al As As Ga Al As As Ga Al As As Ga Al As As Ga Al As As Ga Al As", "substrate_atoms": 48, "positions_from_the_learned_potential_A": [[-2.26, 9.58, 7.56], [-2.25, 6.38, 7.3], [-4.51, 6.38, 9.49], [-4.51, 9.57, 9.62], [-2.26, 9.57, 11.84], [-2.26, 6.38, 11.84], [-4.51, 6.38, 14.1], [-4.51, 9.57, 14.1], [-2.26, 9.57, 16.36], [-2.26, 6.38, 16.36], [-4.48, 6.39, 18.63], [-4.38, 9.58, 18.72], [-2.13, 9.57, 21.1], [-2.37, 6.42, 21.1], [-4.56, 6.52, 23.42], [-4.53, 10.39, 23.74], [2.25, 3.2, 7.56], [-6.77, 6.38, 7.3], [-9.02, 6.38, 9.49], [-0.0, 3.19, 9.62], [2.26, 3.19, 11.84], [-6.77, 6.38, 11.84], [0.0, 0.0, 14.1], [-0.0, 3.19, 14.1], [2.26, 3.19, 16.36], [-6.77, 6.38, 16.36], [-8.97, 6.39, 18.56], [-0.0, 3.19, 18.44], [-6.74, 9.6, 20.6], [-6.63, 6.38, 21.01], [-0.18, 0.39, 22.81], [0.03, 3.2, 22.49], [-2.26, 3.2, 7.56], [2.26, 6.38, 7.3], [0.0, 6.38, 9.49], [-4.51, 3.19, 9.62], [-2.26, 3.19, 11.84], [2.26, 6.38, 11.84], [-0.0, 6.38, 14.1], [0.0, 9.57, 14.1], [-2.26, 3.19, 16.36], [2.26, 6.38, 16.36], [-0.08, 6.38, 18.58], [-0.06, 9.58, 18.67], [-2.27, 3.2, 20.65], [2.23, 6.37, 20.66], [0.34, 5.91, 23.22], [0.3, 8.82, 23.44], [1.37, 4.67, 46.46], [-1.04, 8.75, 45.75], [-3.29, 5.57, 45.77], [-0.87, 1.45, 46.45], [-1.85, 4.53, 44.15], [0.45, 5.3, 44.26], [-1.79, 2.12, 44.28], [0.43, 7.73, 44.14], [-0.74, 1.36, 42.17], [-2.96, 5.33, 42.12], [-0.69, 8.51, 42.12], [1.53, 4.56, 42.16], [0.42, 7.72, 40.11], [-1.81, 2.12, 40.11], [0.45, 5.31, 40.11], [-1.84, 4.54, 40.11], [1.55, 4.53, 38.08], [-0.68, 8.51, 38.08], [-2.93, 5.31, 38.08], [-0.71, 1.35, 38.08], [-1.83, 4.54, 36.05], [0.45, 5.33, 36.05], [-1.8, 2.13, 36.05], [0.43, 7.74, 36.05], [-0.7, 1.35, 34.02], [-2.93, 5.33, 34.02], [-0.67, 8.52, 34.02], [1.56, 4.56, 34.02], [0.43, 7.74, 31.99], [-1.8, 2.15, 31.99], [0.46, 5.33, 31.99], [-1.82, 4.56, 31.99], [1.54, 4.59, 29.96], [-0.67, 8.53, 29.94], [-2.94, 5.31, 29.99], [-0.7, 1.35, 29.94], [-1.77, 4.44, 28.04], [0.45, 5.39, 27.91], [-1.78, 2.01, 27.84], [0.39, 7.81, 27.85], [-0.84, 1.31, 25.69], [-3.19, 5.52, 26.48], [-0.83, 8.81, 25.95], [1.34, 4.68, 25.78], [-3.14, 7.86, 46.46], [3.47, 5.56, 45.75], [1.22, 2.38, 45.77], [-5.39, 4.64, 46.45], [-6.36, 7.72, 44.15], [-4.07, 8.49, 44.26], [-6.31, 5.31, 44.28], [-4.09, 10.92, 44.14], [-5.25, 4.55, 42.17], [-7.47, 8.52, 42.12], [-5.2, 11.7, 42.12], [-2.98, 7.75, 42.16], [-4.1, 10.91, 40.11], [-6.32, 5.31, 40.11], [-4.07, 8.5, 40.11], [-6.35, 7.73, 40.11], [-2.96, 7.72, 38.08], [-5.19, 11.7, 38.08], [-7.45, 8.5, 38.08], [-5.22, 4.54, 38.08], [-6.34, 7.73, 36.05], [-4.06, 8.52, 36.05], [-6.31, 5.32, 36.05], [-4.09, 10.93, 36.05], [-5.21, 4.54, 34.02], [-7.44, 8.52, 34.02], [-5.18, 11.71, 34.02], [-2.95, 7.75, 34.02], [-4.08, 10.93, 31.99], [-6.31, 5.34, 31.99], [-4.05, 8.52, 31.99], [-6.33, 7.75, 31.99], [-2.96, 7.72, 29.94], [-5.18, 11.7, 29.96], [-7.45, 8.56, 29.99], [-5.23, 4.57, 29.95], [-6.33, 7.81, 27.97], [-3.99, 8.49, 27.84], [-6.35, 5.4, 27.93], [-4.08, 10.9, 27.94], [-5.37, 4.84, 25.81], [1.18, 2.37, 26.34], [3.66, 5.29, 26.04], [-3.0, 7.75, 25.69]], "relaxed_positions_A": [[-2.26, 9.58, 7.56], [-2.25, 6.38, 7.3], [-4.51, 6.38, 9.49], [-4.51, 9.57, 9.62], [-2.26, 9.57, 11.84], [-2.26, 6.38, 11.84], [-4.51, 6.38, 14.1], [-4.51, 9.57, 14.1], [-2.26, 9.57, 16.36], [-2.26, 6.38, 16.36], [-4.48, 6.39, 18.66], [-4.39, 9.58, 18.7], [-2.15, 9.57, 21.21], [-2.38, 6.41, 21.1], [-4.61, 6.62, 23.45], [-4.56, 10.33, 23.7], [2.25, 3.2, 7.56], [-6.77, 6.38, 7.3], [-9.02, 6.38, 9.49], [-0.0, 3.19, 9.62], [2.26, 3.19, 11.84], [-6.77, 6.38, 11.84], [0.0, 0.0, 14.1], [0.0, 3.19, 14.1], [2.26, 3.19, 16.36], [-6.77, 6.38, 16.36], [-8.97, 6.4, 18.6], [0.01, 3.19, 18.47], [-6.67, 9.62, 20.7], [-6.64, 6.38, 21.01], [-0.16, 0.37, 22.86], [0.04, 3.2, 22.52], [-2.26, 3.2, 7.56], [2.26, 6.38, 7.3], [0.0, 6.38, 9.49], [-4.51, 3.19, 9.62], [-2.26, 3.19, 11.84], [2.26, 6.38, 11.84], [0.0, 6.38, 14.1], [0.0, 9.57, 14.1], [-2.26, 3.19, 16.36], [2.26, 6.38, 16.36], [-0.09, 6.37, 18.64], [-0.07, 9.58, 18.67], [-2.3, 3.2, 20.7], [2.23, 6.38, 20.69], [0.24, 5.95, 23.27], [0.27, 8.86, 23.41], [1.36, 4.66, 46.49], [-1.05, 8.74, 45.78], [-3.29, 5.57, 45.8], [-0.88, 1.45, 46.48], [-1.85, 4.53, 44.17], [0.44, 5.3, 44.28], [-1.8, 2.12, 44.31], [0.42, 7.72, 44.17], [-0.74, 1.35, 42.2], [-2.97, 5.32, 42.15], [-0.69, 8.51, 42.14], [1.53, 4.55, 42.19], [0.41, 7.71, 40.14], [-1.82, 2.12, 40.14], [0.44, 5.3, 40.14], [-1.84, 4.53, 40.14], [1.55, 4.53, 38.11], [-0.68, 8.51, 38.11], [-2.94, 5.31, 38.11], [-0.71, 1.35, 38.11], [-1.83, 4.53, 36.08], [0.45, 5.32, 36.08], [-1.81, 2.12, 36.08], [0.42, 7.74, 36.08], [-0.7, 1.35, 34.05], [-2.93, 5.33, 34.05], [-0.67, 8.51, 34.04], [1.55, 4.55, 34.05], [0.43, 7.74, 32.01], [-1.8, 2.14, 32.02], [0.46, 5.33, 32.01], [-1.82, 4.56, 32.02], [1.54, 4.59, 29.97], [-0.68, 8.53, 29.97], [-2.94, 5.3, 30.01], [-0.7, 1.35, 29.97], [-1.77, 4.43, 28.05], [0.45, 5.38, 27.91], [-1.78, 2.0, 27.86], [0.39, 7.81, 27.88], [-0.85, 1.31, 25.7], [-3.19, 5.51, 26.48], [-0.82, 8.81, 25.98], [1.34, 4.68, 25.78], [-3.15, 7.85, 46.49], [3.46, 5.55, 45.78], [1.22, 2.38, 45.8], [-5.39, 4.64, 46.48], [-6.36, 7.72, 44.17], [-4.07, 8.49, 44.28], [-6.31, 5.31, 44.31], [-4.09, 10.91, 44.17], [-5.26, 4.54, 42.2], [-7.48, 8.51, 42.15], [-5.2, 11.7, 42.14], [-2.98, 7.74, 42.19], [-4.1, 10.9, 40.14], [-6.33, 5.31, 40.14], [-4.07, 8.49, 40.14], [-6.35, 7.72, 40.14], [-2.97, 7.72, 38.11], [-5.2, 11.7, 38.11], [-7.45, 8.5, 38.11], [-5.22, 4.54, 38.11], [-6.35, 7.72, 36.08], [-4.06, 8.51, 36.08], [-6.32, 5.32, 36.08], [-4.09, 10.93, 36.08], [-5.21, 4.54, 34.05], [-7.44, 8.52, 34.05], [-5.19, 11.7, 34.04], [-2.96, 7.74, 34.05], [-4.08, 10.93, 32.01], [-6.31, 5.33, 32.02], [-4.05, 8.52, 32.01], [-6.34, 7.75, 32.02], [-2.96, 7.72, 29.96], [-5.19, 11.69, 29.99], [-7.45, 8.56, 30.01], [-5.24, 4.57, 29.98], [-6.34, 7.81, 27.98], [-3.99, 8.48, 27.85], [-6.34, 5.39, 27.95], [-4.07, 10.89, 27.96], [-5.38, 4.84, 25.81], [1.2, 2.37, 26.32], [3.65, 5.29, 26.08], [-2.99, 7.74, 25.7]], "largest_force_eV_per_A": 0.025}, "run_times": ["structure search with the learned potential PET-MAD and D3 (136 atoms): 365 s on 16 vCPUs (AMD EPYC).", "r²SCAN+rVV10 potentials and edges of a bulk crystal in our DFT code, 2 runs (2 to 4 atoms): 7 s each on 16 vCPUs (Intel Xeon).", "HSE06 band edges of a bulk crystal in our DFT code, 2 runs (2 to 4 atoms): 5 to 9 s each on 16 vCPUs (AMD EPYC).", "r²SCAN+rVV10 relaxation of a slab in our DFT code, 3 runs (48 to 136 atoms): 16 to 381 s each on 16 vCPUs (AMD EPYC, Intel Xeon).", "r²SCAN+rVV10 single point of a slab in our DFT code, 3 runs (48 to 136 atoms): 18 to 174 s each on 16 vCPUs (AMD EPYC)."]}